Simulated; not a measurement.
{"series": "Bi clusters on bare RuAl(110)", "what_changes": "the number of atoms", "about": "These values are gathered from the members' own records, and the series may have further members that aren't given here. A pair of members is compared in the methods that have both. The methods disagree on it if two put it in opposite orders, each by more than any stated margin, and it's otherwise too close to tell if one is within that margin. Signs are counted likewise. A percentage is null where the mean size is within the margin. Agreement between methods doesn't show that they're right.", "quantities": [{"quantity": "heaped less flat, for the whole cluster (positive if flat is lower), in eV", "methods_and_checks": ["Slab DFT in our DFT code, on the lowest flat and heaped clusters that a search with learned potentials and DFT found. Each semilocal method relaxed those, and any hybrid's or VASP's values are single points. A positive binding is a gain. One that breaks or much stretches a bond of the slab counts as reacted, and is used only where no other was found, or where most clusters react. A cluster is heaped if an atom sits on top of others, or stands over 1.2 Å above one and clearly further from the slab, so an upright one counts. Any other is called flat, and can be tilted, puckered or even three-dimensional. Either may be a saddle. This method missed our own marks against measurements. In r²SCAN+rVV10, dimers' binding on metals had a median error of 47% (0.09 eV; always guessing the measured median gives 34%), too strong in 6 of 14, with the right sign in 10 of 11 changes over 0.1 eV. Lone atoms' binding, nearly all on metals, had a median error of 26% (0.53 eV; always guessing the measured median gives 15%), too strong in 21 of 26, with the right sign in 48 of 62 changes over 0.1 eV. Whether the flat cluster of six is the lower gave the observed wetting in 50 of 59 pairs, and wrongly said 'wets' in 9 and 'does not wet' in 0, while guessing that metals alone are wetted gets 50. No nitride, silica or passivated face was among these. The search can miss a form's lowest cluster, and the slab, its mesh or a sheet's cell can be too small. A search of twice the effort from another seed, on 25 random pairs whose surface mostly stays intact, ended over 0.1 eV lower for 8 of 129 structures and as much higher for 1 (by at most 1.2 eV, or 11% of that one's binding against free atoms). It found 6 forms that the first hadn't, and missed 3. With a denser mesh (and a metal one layer thicker) or a wider sheet, the binding per atom of 12 clusters of four against free atoms moved by at most 0.09 eV (2%). Heaped less flat moved by at most 0.11 eV (10% of its mean size), but for one case whose new search missed the lowest heap, by 2.0 eV."], "members": [{"member": "2 atoms", "note": "Its own record lists doubts.", "PBEsol": 3.4, "RPBE": 2.78}, {"member": "3 atoms", "note": "Its own record lists doubts.", "PBEsol": 2.81, "r²SCAN+rVV10": 2.88, "RPBE": 2.4}], "agreement": {"margin": 0.05, "all methods": {"on_each_member's_sign": {"agree": 2, "disagree": 0}, "on_each_pair's_order": {"agree": 1, "disagree": 0}}, "RPBE against PBEsol": {"on_each_member's_sign": {"agree": 2, "disagree": 0}, "on_each_pair's_order": {"agree": 1, "disagree": 0}, "mean_difference": -0.515, "mean_absolute_difference_as_percent_of_the_mean_size": 16.6, "mean_absolute_difference_in_changes_between_members_as_percent_of_their_mean_size": 35.6}}}, {"quantity": "binding of the last atom, against a lone adatom, in eV", "methods_and_checks": ["Slab DFT in our DFT code, on the lowest flat and heaped clusters that a search with learned potentials and DFT found. Each semilocal method relaxed those, and any hybrid's or VASP's values are single points. A positive binding is a gain. One that breaks or much stretches a bond of the slab counts as reacted, and is used only where no other was found, or where most clusters react. A cluster is heaped if an atom sits on top of others, or stands over 1.2 Å above one and clearly further from the slab, so an upright one counts. Any other is called flat, and can be tilted, puckered or even three-dimensional. Either may be a saddle. This method missed our own marks against measurements. In r²SCAN+rVV10, dimers' binding on metals had a median error of 47% (0.09 eV; always guessing the measured median gives 34%), too strong in 6 of 14, with the right sign in 10 of 11 changes over 0.1 eV. Lone atoms' binding, nearly all on metals, had a median error of 26% (0.53 eV; always guessing the measured median gives 15%), too strong in 21 of 26, with the right sign in 48 of 62 changes over 0.1 eV. Whether the flat cluster of six is the lower gave the observed wetting in 50 of 59 pairs, and wrongly said 'wets' in 9 and 'does not wet' in 0, while guessing that metals alone are wetted gets 50. No nitride, silica or passivated face was among these. The search can miss a form's lowest cluster, and the slab, its mesh or a sheet's cell can be too small. A search of twice the effort from another seed, on 25 random pairs whose surface mostly stays intact, ended over 0.1 eV lower for 8 of 129 structures and as much higher for 1 (by at most 1.2 eV, or 11% of that one's binding against free atoms). It found 6 forms that the first hadn't, and missed 3. With a denser mesh (and a metal one layer thicker) or a wider sheet, the binding per atom of 12 clusters of four against free atoms moved by at most 0.09 eV (2%). Heaped less flat moved by at most 0.11 eV (10% of its mean size), but for one case whose new search missed the lowest heap, by 2.0 eV."], "members": [{"member": "2 atoms", "note": "Its own record lists doubts.", "PBEsol": 0.1, "RPBE": 0.05}, {"member": "3 atoms", "note": "Its own record lists doubts.", "PBEsol": 0.05}, {"member": "4 atoms", "note": "Its own record lists doubts.", "PBEsol": 0.23, "RPBE": 0.17}]}]}